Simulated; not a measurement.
{"material": "I4/mmm TaNi₂(112) on Pnma GeS(100)", "family": "metals on semiconductors and insulators", "design": {"substrate": "GeS", "film": "TaNi2", "fit": 1}, "method": "One abrupt interface between two stoichiometric slabs in vacuum, at 0 K, with the film strained to the substrate. Indices are on the axes of each space group's standard setting. Each crystal was relaxed beforehand in r²SCAN+rVV10 in VASP. The learned potential PET-MAD ranked its faces and endings, and with D3 chose the arrangement, and but for magnetic metals and some other magnets set the film's thinning and inner displacements and each slab's far face, which DFT holds as they are. r²SCAN+rVV10 in our DFT code (PAW, 480 eV, dipole correction) relaxed up to 6 Å on each side of the interface, and the same atoms of each slab alone, for up to three pairs of endings. The values are those of the pair with the highest work of separation less the cost of its two cuts, which is the potential's less what the bare slabs gain in DFT. Band edges are those of the unstrained bulk crystals in HSE06, plus any spin–orbit shift from r²SCAN in VASP, lined up by the atoms' potentials in each slab's middle, and followed to the interface along any field there.", "check_against_measurements": {"summary": "The barriers were compared with published measurements on 249 pairs, whatever face was measured and with a pair's two barriers related by its measured gap, and were 0.45 eV off for electrons and 0.53 for holes (root mean square), with the largest misses on wide gaps. Their differences between two substrates under one metal beat predicting none, though for electrons only narrowly without the gaps of over 5 eV, but those between two metals on one substrate didn't: they were 0.44 eV off against 0.38, though 70% of those measured at 0.2 eV or more had the right sign. The works were compared with those of 62 pairs, mostly from liquid drops on ceramics or glass and then raised by 28% (the median by which the solid metals' calculated surface energies exceed their liquids' measured surface tensions), and were 0.76 J/m² too high on average, most of all on nitrides, SiC and diamond, and their differences were worse than predicting none (1.04 against 0.54 J/m²). The dipole is unchecked. Where two metals' barriers were calculated to differ by 0.65 eV or more, the measured difference was typically a third of that, so a ranking of metals is the calculation's, and may not hold in real contacts. The 25 electron barriers that were calculated at 0.6 eV or less, with 1.5 eV or more for holes, were 0.5 eV too low on average. About a fifth of the library was added after this comparison: most of its magnets, ordered alloys and semimetals, every crystal of over 24 atoms, and those with Pr, Nd or a noble gas. Eleven electron barriers with those metals, seven of them Cr's, were then 0.77 eV off, or 0.43 without Cr on BN, which was 2.2 eV too low. Three more were stopped unfinished.", "properties": {"electron barrier": {"bar": "missed, with an error in a change of substrate of 0.63 eV, against a bar of 0.40 and 1.31 for predicting no change", "least_change_taken_as_resolved": "0.65 eV"}, "hole barrier": {"bar": "missed, with an error in a change of substrate of 0.80 eV, against a bar of 0.40 and 1.71 for predicting no change", "least_change_taken_as_resolved": "0.8 eV"}}, "failed": {"a barrier's change between two metals on one substrate": "an error of 0.44 eV, against a bar of 0.40 and 0.38 for predicting no change", "work of separation": "an error in a change of 1.04 J/m², against a bar of 0.45 and 0.54 for predicting no change"}}, "known_limit": "Against measurements of liquid metals on crystals with a gap, this method's works of separation did worse than predicting no change. They are those of ideal, clean faces, and can be many times the measured ones, above all on diamond, SiC and nitrides.", "warnings": ["Nothing tests how far the two crystals would react in time, or whether this interface could be grown. Other faces, endings or oxygen contents can give very different values."], "caution": "Some of these results are doubtful; see the notes after them.", "substrate": {"formula": "GeS", "space_group": "Pnma", "lattice_lengths_A": [10.519, 3.602, 4.409], "face": "(100)", "cells_in_the_ending": 1, "outer_planes_before_relaxing": "GeS, GeS at 2.5 Å", "on_the_relaxed_bare_face": "each element's outermost atom lies at a depth of 0.0 Å for Ge and 0.3 Å for S", "hse06_gap_eV": 1.69, "r2scan_rvv10_gap_without_spin_orbit_coupling_eV": 1.3, "spin_orbit_coupling_included": true, "bare_ionisation_energy_eV": 5.16, "bare_electron_affinity_eV": 3.47}, "film": {"formula": "TaNi2", "space_group": "I4/mmm", "lattice_lengths_A": [3.135, 3.135, 7.807], "face": "(112)", "cells_in_the_ending": 1, "outer_planes_before_relaxing": "Ni, Ta at 0.6 Å, Ni at 1.3 Å, Ni at 1.9 Å", "on_the_relaxed_bare_face": "each element's outermost atom lies at a depth of 0.0 Å for Ni and 0.4 Å for Ta", "note": "The lattice lengths are the unstrained crystal's, and the bare levels the strained film's.", "bare_work_function_eV": 3.86}, "fit": "4 cells of TaNi₂(112) on 5 of GeS(100), with [1-10] along [001], in 79.4 Å² and 172 atoms; the film is strained by +0.3% and −0.5% in the plane and +0.2% along its normal", "values": {"electron_barrier_eV": 0.8, "hole_barrier_eV": 0.89, "work_of_separation_J_per_m2": 2.5, "shortest_distance_across_A": 2.16, "interface_dipole_eV": -0.41}, "standard_errors": {}, "definitions": {"electron_barrier_eV": "The substrate's conduction edge less the Fermi level.", "hole_barrier_eV": "The Fermi level less the substrate's valence edge.", "work_of_separation_J_per_m2": "The energy to part the interface into two relaxed slabs, with the film still strained.", "shortest_distance_across_A": "The shortest distance between an atom of the substrate and one of the film.", "interface_dipole_eV": "How far joining raises the film's levels against the substrate's, from where a common vacuum level puts them."}, "search": ["the learned potential PET-MAD, with D3's dispersion, relaxed 30 placings of 3 pairs of endings, and has a work of separation of 2.59 J/m² for this one", "GeS ends, before relaxing and in one cell of its face, in GeS, GeS at 2.5 Å", "TaNi₂ ends, before relaxing and in one cell of its face, in Ni, Ta at 0.6 Å, Ni at 1.3 Å, Ni at 1.9 Å"], "other_endings": ["in the same DFT with TaNi₂ ending in Ni, Ni at 0.6 Å, Ta at 1.3 Å, Ni at 1.9 Å, which ranks 0.16 J/m² behind: electron barrier 0.65 eV, hole barrier 1.04 eV, dipole +0.41 eV and work of separation 2.64 J/m², with a bare work function of 4.53 eV for TaNi₂ and Ni–S nearest across (its joined cell's furthest atom, of Ge, moved 1.57 Å; less sure, for a rearranged joined cell and the start of a reaction or of mixing)", "in the same DFT with TaNi₂ ending in Ta, Ni at 0.6 Å, Ni at 1.3 Å, Ta at 1.9 Å, which ranks 0.43 J/m² behind: electron barrier 1.10 eV, hole barrier 0.59 eV, dipole −1.17 eV and work of separation 2.35 J/m², with a bare work function of 3.41 eV for TaNi₂ and Ta–S nearest across (its joined cell's furthest atom, of Ge, moved 1.47 Å; less sure, for a rearranged joined cell and the start of a reaction or of mixing)"], "bonding": "shortest distance across 2.16 Å (Ni–S, the film's atom first); contacts within 1.17 times their covalent radii and 0.7 Å of both atoms' shortest: Ni–S 6.3 per nm² at 2.16–2.24 Å, Ni–Ge 13.9 per nm² at 2.23–2.67 Å, Ta–S 6.3 per nm² at 2.44–2.67 Å, Ta–Ge 10.1 per nm² at 2.59–3.19 Å", "structure": {"cell_A": [[0.0, 4.409, 0.0], [-18.01, 0.0, 0.0], [0.0, 0.0, 50.4]], "symbols": "Ge S S Ge Ge S S Ge Ge S S Ge Ge S S Ge Ge S S Ge Ge S S Ge Ge S S Ge Ge S S Ge Ge S S Ge Ge S S Ge Ge S S Ge Ge S S Ge Ge S S Ge Ge S S Ge Ge S S Ge Ge S S Ge Ge S S Ge Ge S S Ge Ge S S Ge Ge S S Ge Ge S S Ge Ge S S Ge Ge S S Ge Ge S S Ge Ge S S Ge Ni Ta Ni Ni Ta Ni Ni Ta Ni Ni Ta Ni Ni Ta Ni Ni Ta Ni Ni Ta Ni Ni Ta Ni Ni Ta Ni Ni Ta Ni Ni Ta Ni Ni Ta Ni Ni Ta Ni Ni Ta Ni Ni Ta Ni Ni Ta Ni Ni Ta Ni Ni Ta Ni Ni Ta Ni Ni Ta Ni Ni Ta Ni Ni Ta Ni Ni Ta Ni Ni Ta Ni", "substrate_atoms": 100, "positions_from_the_learned_potential_A": [[-11.71, 2.65, 7.24], [-13.51, 4.25, 7.55], [-11.7, 2.06, 9.59], [-13.5, 0.46, 9.89], [-11.71, 3.83, 12.61], [-13.51, 2.24, 12.9], [-11.71, 0.03, 14.97], [-13.51, 1.63, 15.27], [-11.71, 2.78, 17.87], [-13.51, 4.38, 18.16], [-11.71, 2.17, 20.23], [-13.51, 0.58, 20.53], [-11.71, 3.83, 23.13], [-13.51, 2.24, 23.42], [-11.71, 0.03, 25.49], [-13.51, 1.63, 25.79], [-11.69, 2.85, 28.42], [-13.48, 4.34, 29.05], [-11.37, 1.93, 30.79], [-12.82, 0.25, 31.55], [-8.11, 2.65, 7.24], [-9.9, 4.25, 7.55], [-8.1, 2.06, 9.59], [-9.9, 0.46, 9.89], [-8.1, 3.83, 12.61], [-9.91, 2.24, 12.9], [-8.1, 0.03, 14.97], [-9.91, 1.63, 15.27], [-8.1, 2.78, 17.87], [-9.91, 4.38, 18.16], [-8.1, 2.17, 20.23], [-9.91, 0.58, 20.53], [-8.1, 3.83, 23.13], [-9.91, 2.24, 23.42], [-8.1, 0.03, 25.49], [-9.91, 1.63, 25.79], [-8.21, 2.9, 28.06], [-9.88, 4.34, 28.68], [-7.91, 2.18, 30.52], [-9.54, 4.36, 32.52], [-4.5, 2.65, 7.24], [-6.3, 4.25, 7.55], [-4.5, 2.06, 9.59], [-6.3, 0.46, 9.89], [-4.5, 3.83, 12.61], [-6.3, 2.24, 12.9], [-4.5, 0.03, 14.97], [-6.3, 1.63, 15.27], [-4.5, 2.78, 17.87], [-6.3, 4.38, 18.16], [-4.5, 2.17, 20.23], [-6.3, 0.58, 20.53], [-4.5, 3.83, 23.13], [-6.3, 2.24, 23.42], [-4.5, 0.03, 25.49], [-6.3, 1.63, 25.79], [-4.45, 2.8, 28.61], [-6.23, 4.41, 28.59], [-4.56, 2.55, 31.4], [-6.79, 0.29, 30.81], [-0.9, 2.65, 7.24], [-2.7, 4.25, 7.55], [-0.9, 2.06, 9.59], [-2.7, 0.46, 9.89], [-0.9, 3.83, 12.61], [-2.7, 2.24, 12.9], [-0.9, 0.03, 14.97], [-2.7, 1.63, 15.27], [-0.9, 2.78, 17.87], [-2.7, 4.38, 18.16], [-0.9, 2.17, 20.23], [-2.7, 0.58, 20.53], [-0.9, 3.83, 23.13], [-2.7, 2.24, 23.42], [-0.9, 0.03, 25.49], [-2.7, 1.63, 25.79], [-0.9, 2.91, 28.37], [-2.74, 0.01, 28.64], [-1.33, 2.38, 30.9], [-2.98, 0.74, 31.14], [-15.31, 2.65, 7.24], [-17.11, 4.25, 7.55], [-15.31, 2.06, 9.59], [-17.11, 0.46, 9.89], [-15.31, 3.83, 12.61], [-17.11, 2.24, 12.9], [-15.31, 0.03, 14.97], [-17.11, 1.63, 15.27], [-15.31, 2.78, 17.87], [-17.11, 4.38, 18.16], [-15.31, 2.17, 20.23], [-17.11, 0.58, 20.53], [-15.31, 3.83, 23.13], [-17.11, 2.24, 23.42], [-15.31, 0.03, 25.49], [-17.11, 1.63, 25.79], [-15.31, 2.9, 28.52], [-17.16, 0.0, 28.84], [-15.51, 2.13, 30.93], [-17.09, 0.53, 31.52], [-7.21, 3.13, 43.16], [-10.41, 0.92, 42.74], [-9.38, 3.13, 42.03], [-8.11, 0.93, 41.65], [-7.08, 3.13, 40.81], [-10.35, 0.92, 40.31], [-9.31, 3.13, 39.49], [-8.13, 0.92, 38.93], [-7.03, 3.13, 38.24], [-10.31, 0.93, 37.7], [-9.25, 3.13, 36.96], [-8.04, 0.95, 36.43], [-7.02, 3.15, 35.51], [-10.31, 0.86, 35.05], [-9.22, 2.99, 34.39], [-7.9, 0.91, 33.89], [-11.69, 2.87, 33.05], [-9.48, 2.12, 31.97], [-2.71, 3.13, 43.16], [-5.9, 0.92, 42.74], [-4.88, 3.13, 42.03], [-3.61, 0.93, 41.65], [-2.58, 3.13, 40.81], [-5.85, 0.92, 40.31], [-4.81, 3.13, 39.49], [-3.63, 0.92, 38.93], [-2.53, 3.13, 38.24], [-5.82, 0.93, 37.73], [-4.75, 3.14, 36.94], [-3.53, 0.95, 36.48], [-2.55, 3.16, 35.55], [-5.77, 0.95, 35.11], [-4.77, 3.2, 34.27], [-3.4, 1.02, 33.97], [-6.97, 3.07, 32.87], [-5.47, 0.91, 32.65], [-16.22, 3.13, 43.16], [-1.4, 0.92, 42.74], [-0.38, 3.13, 42.03], [-17.12, 0.93, 41.65], [-16.08, 3.13, 40.81], [-1.34, 0.92, 40.31], [-0.31, 3.13, 39.49], [-17.13, 0.92, 38.93], [-16.03, 3.13, 38.24], [-1.31, 0.92, 37.76], [-0.27, 3.12, 36.96], [-17.05, 0.88, 36.5], [-16.09, 3.07, 35.63], [-1.27, 0.97, 35.14], [-0.29, 3.2, 34.25], [-16.97, 1.0, 34.01], [-2.54, 3.26, 32.97], [-1.04, 1.08, 32.69], [-11.72, 3.13, 43.16], [-14.91, 0.92, 42.74], [-13.89, 3.13, 42.03], [-12.62, 0.93, 41.65], [-11.58, 3.13, 40.81], [-14.85, 0.92, 40.31], [-13.82, 3.13, 39.49], [-12.63, 0.92, 38.93], [-11.53, 3.13, 38.24], [-14.82, 0.92, 37.76], [-13.76, 3.1, 36.97], [-12.53, 0.9, 36.5], [-11.55, 3.1, 35.59], [-14.83, 0.86, 35.19], [-13.86, 3.01, 34.35], [-12.57, 0.72, 34.02], [-16.0, 3.16, 33.11], [-14.67, 1.0, 32.69]], "relaxed_positions_A": [[-11.71, 2.65, 7.24], [-13.51, 4.25, 7.55], [-11.7, 2.06, 9.59], [-13.5, 0.46, 9.89], [-11.71, 3.83, 12.61], [-13.51, 2.24, 12.9], [-11.71, 0.03, 14.97], [-13.51, 1.63, 15.27], [-11.71, 2.78, 17.87], [-13.51, 4.38, 18.16], [-11.71, 2.17, 20.23], [-13.51, 0.58, 20.53], [-11.71, 3.83, 23.13], [-13.51, 2.24, 23.42], [-11.71, 0.03, 25.49], [-13.51, 1.63, 25.79], [-11.69, 2.9, 28.37], [-13.46, 4.35, 29.03], [-11.39, 2.05, 30.82], [-12.77, 0.38, 31.55], [-8.11, 2.65, 7.24], [-9.9, 4.25, 7.55], [-8.1, 2.06, 9.59], [-9.9, 0.46, 9.89], [-8.1, 3.83, 12.61], [-9.91, 2.24, 12.9], [-8.1, 0.03, 14.97], [-9.91, 1.63, 15.27], [-8.1, 2.78, 17.87], [-9.91, 4.38, 18.16], [-8.1, 2.17, 20.23], [-9.91, 0.58, 20.53], [-8.1, 3.83, 23.13], [-9.91, 2.24, 23.42], [-8.1, 0.03, 25.49], [-9.91, 1.63, 25.79], [-8.19, 2.92, 28.11], [-9.88, 4.38, 28.68], [-7.92, 2.22, 30.56], [-9.44, 4.39, 32.46], [-4.5, 2.65, 7.24], [-6.3, 4.25, 7.55], [-4.5, 2.06, 9.59], [-6.3, 0.46, 9.89], [-4.5, 3.83, 12.61], [-6.3, 2.24, 12.9], [-4.5, 0.03, 14.97], [-6.3, 1.63, 15.27], [-4.5, 2.78, 17.87], [-6.3, 4.38, 18.16], [-4.5, 2.17, 20.23], [-6.3, 0.58, 20.53], [-4.5, 3.83, 23.13], [-6.3, 2.24, 23.42], [-4.5, 0.03, 25.49], [-6.3, 1.63, 25.79], [-4.45, 2.77, 28.53], [-6.22, 4.41, 28.6], [-4.44, 2.41, 31.21], [-6.79, 0.32, 30.83], [-0.9, 2.65, 7.24], [-2.7, 4.25, 7.55], [-0.9, 2.06, 9.59], [-2.7, 0.46, 9.89], [-0.9, 3.83, 12.61], [-2.7, 2.24, 12.9], [-0.9, 0.03, 14.97], [-2.7, 1.63, 15.27], [-0.9, 2.78, 17.87], [-2.7, 4.38, 18.16], [-0.9, 2.17, 20.23], [-2.7, 0.58, 20.53], [-0.9, 3.83, 23.13], [-2.7, 2.24, 23.42], [-0.9, 0.03, 25.49], [-2.7, 1.63, 25.79], [-0.85, 2.86, 28.36], [-2.71, -0.03, 28.62], [-1.23, 2.34, 30.85], [-2.86, 0.68, 31.03], [-15.31, 2.65, 7.24], [-17.11, 4.25, 7.55], [-15.31, 2.06, 9.59], [-17.11, 0.46, 9.89], [-15.31, 3.83, 12.61], [-17.11, 2.24, 12.9], [-15.31, 0.03, 14.97], [-17.11, 1.63, 15.27], [-15.31, 2.78, 17.87], [-17.11, 4.38, 18.16], [-15.31, 2.17, 20.23], [-17.11, 0.58, 20.53], [-15.31, 3.83, 23.13], [-17.11, 2.24, 23.42], [-15.31, 0.03, 25.49], [-17.11, 1.63, 25.79], [-15.29, 2.9, 28.48], [-17.12, -0.02, 28.79], [-15.49, 2.09, 30.95], [-17.07, 0.53, 31.53], [-7.23, 3.14, 43.16], [-10.43, 0.93, 42.74], [-9.4, 3.14, 42.03], [-8.13, 0.93, 41.65], [-7.1, 3.13, 40.81], [-10.37, 0.93, 40.31], [-9.33, 3.13, 39.49], [-8.15, 0.93, 38.93], [-7.05, 3.13, 38.24], [-10.36, 0.93, 37.66], [-9.27, 3.14, 36.95], [-8.09, 0.95, 36.41], [-7.02, 3.13, 35.53], [-10.36, 0.9, 34.99], [-9.23, 3.06, 34.41], [-7.93, 1.01, 33.93], [-11.69, 2.99, 33.07], [-9.52, 2.16, 32.01], [-2.73, 3.14, 43.16], [-5.92, 0.93, 42.74], [-4.9, 3.14, 42.03], [-3.63, 0.93, 41.65], [-2.6, 3.13, 40.81], [-5.86, 0.93, 40.31], [-4.83, 3.13, 39.49], [-3.64, 0.93, 38.93], [-2.54, 3.13, 38.24], [-5.85, 0.92, 37.7], [-4.77, 3.14, 36.93], [-3.56, 0.94, 36.46], [-2.56, 3.15, 35.54], [-5.8, 0.94, 35.1], [-4.77, 3.19, 34.24], [-3.45, 0.98, 33.96], [-7.01, 3.15, 32.89], [-5.5, 1.04, 32.62], [-16.24, 3.14, 43.16], [-1.42, 0.93, 42.74], [-0.4, 3.14, 42.03], [-17.14, 0.93, 41.65], [-16.1, 3.13, 40.81], [-1.36, 0.93, 40.31], [-0.33, 3.13, 39.49], [-17.15, 0.93, 38.93], [-16.05, 3.13, 38.24], [-1.35, 0.94, 37.73], [-0.3, 3.14, 36.95], [-17.09, 0.93, 36.49], [-16.09, 3.13, 35.66], [-1.33, 0.95, 35.12], [-0.32, 3.16, 34.26], [-17.0, 0.94, 34.01], [-2.56, 3.26, 32.9], [-1.02, 1.08, 32.68], [-11.73, 3.14, 43.16], [-14.93, 0.93, 42.74], [-13.91, 3.14, 42.03], [-12.63, 0.93, 41.65], [-11.6, 3.13, 40.81], [-14.87, 0.93, 40.31], [-13.83, 3.13, 39.49], [-12.65, 0.93, 38.93], [-11.55, 3.13, 38.24], [-14.86, 0.92, 37.75], [-13.77, 3.13, 36.97], [-12.56, 0.91, 36.47], [-11.54, 3.11, 35.63], [-14.87, 0.92, 35.18], [-13.88, 3.09, 34.32], [-12.61, 0.85, 34.02], [-16.05, 3.11, 33.1], [-14.69, 0.9, 32.67]], "largest_force_eV_per_A": 0.07}, "notes_on_the_results": {"warnings": ["The joined cell has rearranged, moving an atom of Ge in GeS by 1.6 Å and an atom of Ni in TaNi₂ by 1.5 Å, and another search could end elsewhere.", "The crystals have begun to react or mix, and the values include that. These atoms have lost at least half of their shortest bonds to their own crystal, and are bonded to the other: 1 Ge of GeS (from S to Ni)."]}, "run_times": ["structure search with the learned potential PET-MAD and D3 (172 atoms): 328 s on 16 vCPUs (AMD EPYC).", "r²SCAN+rVV10 potentials and edges of a bulk crystal in our DFT code (8 atoms): 6 s on 16 vCPUs (Intel Xeon).", "HSE06 band edges of a bulk crystal in our DFT code (8 atoms): 6 s on 16 vCPUs (AMD EPYC).", "r²SCAN+rVV10 relaxation of a slab in our DFT code, 7 runs (72 to 172 atoms): 140 to 3,559 s each on 16 vCPUs (Intel Xeon).", "r²SCAN+rVV10 single point of a slab in our DFT code, 3 runs (172 atoms): 411 to 684 s each on 60 vCPUs (Intel Xeon).", "r²SCAN+rVV10 single point of a slab in our DFT code, 4 runs (72 to 100 atoms): 87 to 247 s each on 16 vCPUs (Intel Xeon)."]}